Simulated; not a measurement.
{"series": "Adsorption of Hf(NMe2)4 on hydroxylated crystalline oxides, beyond DFT", "what_changes": "the oxide", "about": "These values are gathered from the members' own records, and the series may have further members that aren't given here. A pair of members is compared in the methods that have both. The methods disagree on it if two put it in opposite orders, each by more than any stated margin, and it's otherwise too close to tell if one is within that margin. Signs are counted likewise. A percentage is null where the mean size is within the margin. Agreement between methods doesn't show that they're right.", "quantities": [{"quantity": "adsorption energy, in eV", "methods_and_checks": ["Plane-wave PAW DFT, with one adsorbate in a periodic slab's cell. A learned potential proposed the poses, r²SCAN+rVV10 relaxed the best, and the other functionals took its lowest structure, which they relaxed again on metals and left as it was elsewhere, so another form may be lower in them. Each value is for the lowest structure found in which the adsorbate stays whole, counted from the clean slab and the free adsorbate, and is negative for binding. A member that reacted in every start, or in effect in its lowest structure, is missing. Reactions weren't searched for and no barrier was calculated, so a member with no remark on a lower product may be only metastable too. Members can also differ in their cell, as each one's coverage shows, and unlike surfaces in their slab's thickness and in how fully they're ended. The methods beyond DFT are single points on r²SCAN+rVV10's structures. The RPA takes the whole slab and PBEsol's orbitals, and rSE adds renormalised single excitations. A CCSD(T)-corrected value is RPA+rSE's on the slab, or failing that r²SCAN+rVV10's, plus CCSD(T)'s difference from it on a capped cluster."], "members": [{"member": "hydroxylated anatase TiO₂(001), with 4.7 terminal OH per nm²", "note": "0.8 per nm²; N bonded to the surface's Ti at 2.04 Å; the search also met a lower product of a reaction, at -2.61 eV in r²SCAN+rVV10; in r²SCAN+rVV10 its class is unchecked against measurements; in RPA+rSE its class is unchecked against measurements; a value beyond DFT has a doubt", "RPA+rSE": -3.22, "RPA": -1.88, "r²SCAN+rVV10": -2.13, "rev-vdW-DF2": -1.41, "RPBE-D3": -1.47, "HSE06-D3": -1.93, "ωB97M-V": -2.27}, {"member": "hydroxylated monoclinic ZrO₂(-111), with 4.5 bridging OH per nm²", "note": "0.8 per nm²; Hf bonded to the surface's O at 2.16 Å, hydrogen-bonded, with 1 Zr–O bond of the slab opened; in r²SCAN+rVV10 its class is unchecked against measurements; in RPA+rSE its class is unchecked against measurements", "RPA+rSE": -3.11, "RPA": -2.61, "r²SCAN+rVV10": -2.99, "rev-vdW-DF2": -2.35, "RPBE-D3": -2.4, "HSE06-D3": -3.18, "ωB97M-V": -3.26}, {"member": "hydroxylated monoclinic HfO₂(-111), with 2.3 terminal OH and 2.3 bridging OH per nm²", "note": "0.8 per nm²; Hf bonded to the surface's O at 2.14 Å, hydrogen-bonded; the search also met a lower product of a reaction, at -4.08 eV in r²SCAN+rVV10; in r²SCAN+rVV10 its class is unchecked against measurements; in RPA+rSE its class is unchecked against measurements", "RPA+rSE": -3.32, "RPA": -2.73, "r²SCAN+rVV10": -3.12, "rev-vdW-DF2": -2.4, "RPBE-D3": -2.38, "HSE06-D3": -3.15, "ωB97M-V": -3.34}], "agreement": {"margin": 0.05, "all methods": {"on_each_member's_sign": {"agree": 3, "disagree": 0}, "on_each_pair's_order": {"agree": 1, "disagree": 1, "too_close_to_tell": 1}}, "RPA against RPA+rSE": {"on_each_member's_sign": {"agree": 3, "disagree": 0}, "on_each_pair's_order": {"agree": 2, "disagree": 1}, "mean_difference": 0.81, "mean_absolute_difference_as_percent_of_the_mean_size": 25.2, "mean_absolute_difference_in_changes_between_members_as_percent_of_their_mean_size": 400.0}, "r²SCAN+rVV10 against RPA+rSE": {"on_each_member's_sign": {"agree": 3, "disagree": 0}, "on_each_pair's_order": {"agree": 2, "disagree": 1}, "mean_difference": 0.47, "mean_absolute_difference_as_percent_of_the_mean_size": 14.6, "mean_absolute_difference_in_changes_between_members_as_percent_of_their_mean_size": 461.9}, "rev-vdW-DF2 against RPA+rSE": {"on_each_member's_sign": {"agree": 3, "disagree": 0}, "on_each_pair's_order": {"agree": 1, "disagree": 1, "too_close_to_tell": 1}, "mean_difference": 1.16, "mean_absolute_difference_as_percent_of_the_mean_size": 36.2, "mean_absolute_difference_in_changes_between_members_as_percent_of_their_mean_size": 500.0}, "RPBE-D3 against RPA+rSE": {"on_each_member's_sign": {"agree": 3, "disagree": 0}, "on_each_pair's_order": {"agree": 1, "disagree": 1, "too_close_to_tell": 1}, "mean_difference": 1.13, "mean_absolute_difference_as_percent_of_the_mean_size": 35.2, "mean_absolute_difference_in_changes_between_members_as_percent_of_their_mean_size": 495.2}, "HSE06-D3 against RPA+rSE": {"on_each_member's_sign": {"agree": 3, "disagree": 0}, "on_each_pair's_order": {"agree": 1, "disagree": 1, "too_close_to_tell": 1}, "mean_difference": 0.463, "mean_absolute_difference_as_percent_of_the_mean_size": 15.9, "mean_absolute_difference_in_changes_between_members_as_percent_of_their_mean_size": 647.6}, "ωB97M-V against RPA+rSE": {"on_each_member's_sign": {"agree": 3, "disagree": 0}, "on_each_pair's_order": {"agree": 2, "disagree": 1}, "mean_difference": 0.26, "mean_absolute_difference_as_percent_of_the_mean_size": 11.6, "mean_absolute_difference_in_changes_between_members_as_percent_of_their_mean_size": 523.8}}}]}